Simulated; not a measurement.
{"subject": "Segregation of Cl to the Σ3 (111)[1-10] symmetric tilt boundary of W (bcc)", "series": ["Guests at the Σ3 (111)[1-10] symmetric tilt boundary of W (bcc), in which the guest changes", "Cl at the grain boundaries of W (bcc), in which the boundary changes", "Cl at the Σ3 (111)[1-10] symmetric tilt boundary of bcc metals, in which the host changes"], "method": "Plane-wave PAW r²SCAN, at a cutoff of 360 eV, with no spin–orbit coupling, zero-point energy or entropy. The periodic cell has 120 sites and one guest for every 0.70 nm² of the boundary, 9.0 Å from its images. Its size is fixed, and its second boundary, whose atoms are held, is 14.1 Å away. The learned potential PET-MAD proposed forms at the boundary from 39 starts. r²SCAN relaxed 6 of those forms, mostly the likeliest to be lowest. The perfect crystal, in a cell of 128 sites, was searched likewise. The starts had the guest both on sites and in holes, and an atom that it replaces goes to the perfect crystal. A guest beside a vacancy wasn't tried, and a large one may lie lower there. Relaxations ran to 0.015 eV/Å, looser than the program's default, on 6 k-points with a Gaussian smearing of 0.25 eV. Each energy is a single point on 30 k-points, at a smearing of 0.15 eV, with a search for lower electronic states, extrapolated to no smearing. In those the program solves a few k-points and interpolates to the rest, which isn't its default, and the search's trials take a coarser mesh. The other cells' meshes are about as dense. The other methods are such single points on r²SCAN's lowest structures, scaled to their own volume of W: PBEsol (390 eV, lengths × 0.9952) and RPBE (390 eV, lengths × 1.0091). Neighbours are an element's atoms up to 1.25 times as far as its nearest. A segregation energy is a form's energy less that of the guest's lowest form in the perfect crystal, so a negative one means that the boundary binds it. Whether the guest would dissolve or precipitate isn't tested.", "known_errors": "In our tests on 14 cases in metals, twice the area moved the lowest segregation energy by 0.04 eV on average (6% of the mean size, and at most 0.20 eV), and the change in the work of separation by 0.05 eV on average (5% of the mean size, and at most 0.39 eV). Harder searches on other potentials found a form over 0.05 eV lower, in the bulk or at the boundary, in none of 40 random cases, and on the faces in 1 of 40.", "lab_check": "This sort missed its lab check, of segregation energies in metals. Differences between guests' enthalpies in one metal were off by 0.43 eV, or 139% of their measured size. The median of three of our higher-energy boundaries stood for a polycrystal. Ours is the lowest site's energy at 0 K, while a measurement is made hot, and averages over many sites.", "clean_boundary": {"method": "r²SCAN", "crystal": "bcc", "sigma": 3, "disorientation_deg": 60.0, "energy_J_m2": 2.584, "excess_volume_A": 0.36, "work_of_separation_J_m2": 5.09, "roomiest_hole_radius_A": 2.16, "roomiest_hole_radius_in_the_bulk_A": 1.77, "repeat_in_coincidence_cells": 1, "found_by": "A search of 3,312 trials on interatomic potentials, ranked by the learned PET-MAD, varied the grains' slide, the boundary's number of atoms and its repeat, at the crystal's composition. r²SCAN relaxed the lowest candidates, and this is the lowest of those that ended soundly, or the simplest that ties with it. Another form lies within 3% of its energy."}, "in_the_perfect_crystal": [{"form": "in place of W", "r²SCAN": {"site_without_the_guest": {"neighbours": "14 W at a mean 2.92 Å", "Voronoi_volume_A3": 15.9}, "guest_off_that_site_A": 0.56, "guest_to_neighbours_A": {"W": [2.47, 2.47, 2.47, 2.47, 2.69]}, "guest_Voronoi_volume_A3": 15.8, "largest_move_of_the_host_A": 0.08, "guest_Bader_charge_e": -0.8}}], "at_the_boundary": [{"form": "interstitial, on the plane", "such_places_per_nm2": 17.25, "r²SCAN": {"nearest_site_of_the_clean_cell_A": 2.11, "guest_to_neighbours_A": {"W": [2.27, 2.27, 2.41, 2.41, 2.44, 2.45]}, "guest_Voronoi_volume_A3": 13.3, "largest_move_of_the_host_A": 0.16, "guest_Bader_charge_e": -1.02, "segregation_energy_eV": -2.49}}, {"form": "interstitial, on the plane", "such_places_per_nm2": 34.49, "r²SCAN": {"nearest_site_of_the_clean_cell_A": 1.56, "guest_to_neighbours_A": {"W": [2.32, 2.4, 2.4, 2.41, 2.41]}, "guest_Voronoi_volume_A3": 15.0, "largest_move_of_the_host_A": 0.93, "guest_Bader_charge_e": -0.92, "segregation_energy_eV": -2.45}}, {"form": "in place of W, 1.2 Å from the plane (the tightest site)", "such_places_per_nm2": 11.5, "r²SCAN": {"site_without_the_guest": {"neighbours": "11 W at a mean 2.82 Å", "Voronoi_volume_A3": 16.0}, "guest_off_that_site_A": 0.73, "guest_to_neighbours_A": {"W": [2.35, 2.38, 2.42, 2.43, 2.63, 2.71]}, "guest_Voronoi_volume_A3": 15.4, "largest_move_of_the_host_A": 0.27, "guest_Bader_charge_e": -0.95, "segregation_energy_eV": -2.07}}, {"form": "in place of W, 1.3 Å from the plane", "such_places_per_nm2": 11.5, "r²SCAN": {"site_without_the_guest": {"neighbours": "13 W at a mean 2.96 Å", "Voronoi_volume_A3": 17.4}, "guest_off_that_site_A": 0.7, "guest_to_neighbours_A": {"W": [2.48, 2.48, 2.48, 2.96, 2.97, 2.97]}, "guest_Voronoi_volume_A3": 17.7, "largest_move_of_the_host_A": 0.12, "guest_Bader_charge_e": -0.74, "segregation_energy_eV": -2.07}}, {"form": "in place of W, on the plane (the roomiest site)", "such_places_per_nm2": 5.75, "r²SCAN": {"site_without_the_guest": {"neighbours": "14 W at a mean 3.05 Å", "Voronoi_volume_A3": 19.1}, "guest_off_that_site_A": 1.13, "guest_to_neighbours_A": {"W": [2.52, 2.52, 2.64, 2.64, 2.64, 2.64]}, "guest_Voronoi_volume_A3": 19.1, "largest_move_of_the_host_A": 0.07, "guest_Bader_charge_e": -0.76, "segregation_energy_eV": -2.0}}, {"form": "near a site of W, whose atom it has pushed into a hole, 2.7 Å from the plane", "such_places_per_nm2": 11.5, "r²SCAN": {"site_without_the_guest": {"neighbours": "13 W at a mean 2.96 Å", "Voronoi_volume_A3": 17.4}, "guest_off_that_site_A": 0.92, "guest_to_neighbours_A": {"W": [2.27, 2.28, 2.4, 2.4, 2.45, 2.52]}, "guest_Voronoi_volume_A3": 13.5, "largest_move_of_the_host_but_for_the_pushed_atom_A": 0.16, "guest_Bader_charge_e": -1.01, "segregation_energy_eV": -1.93}}], "lowest_form": {"segregation_energy_eV": {"r²SCAN": -2.49, "PBEsol": -2.16, "RPBE": -2.0}, "agreement": "The methods agree on the sign. In r²SCAN, PBEsol and RPBE the boundary binds the guest. They span 0.49 eV, or 20% of the largest."}, "cohesion": {"method": "The cell is parted at the weakest cut that was found for the clean boundary (others may be as weak) by 13 Å of vacuum, with a dipole correction, and relaxed. The change in the work of separation is the guest's energy on the faces less that in its lowest form at the boundary (Rice and Wang's measure), so a positive one strengthens it and a negative one embrittles it. This is ideal brittle parting, with no plasticity, and it matters only as far as the guest gathers there. r²SCAN relaxed 3 of the potential's forms on the faces.", "lab_check": "This sort passed its lab check, of the sign of a guest's effect on cohesion in metals. Most of those measurements are loose, and the size of the change is unchecked.", "with_the_guest_in_its_lowest_form_on_or_just_under_either_face": {"form": "added, 1.8 Å beyond the outermost plane of a face", "r²SCAN": {"guest_to_neighbours_A": {"W": [2.5, 2.52]}, "largest_move_of_the_host_A": 0.08, "guest_Bader_charge_e": -0.65, "change_in_work_function_eV": 0.09, "segregation_energy_eV": -7.48}, "change_in_work_of_separation_eV_per_guest": {"r²SCAN": -4.99, "PBEsol": -4.43, "RPBE": -4.98}, "at_this_coverage": {"r²SCAN": {"J_m2": -1.15, "percent_of_the_clean_work": -22.6}}, "agreement": "The methods agree on the sign. In r²SCAN, PBEsol and RPBE it lowers the work of separation of the boundary. They span 0.56 eV, or 11% of the largest."}, "with_the_guest_left_where_that_cut_finds_it": "the same form"}, "structure": {"about": "The lowest form at the boundary, relaxed in r²SCAN, in Å, from the guest outwards. The boundary is normal to z.", "cell": [[8.963, 0.0, 0.0], [4.482, 7.762, 0.0], [0.0, 0.0, 28.16]], "atoms": "Cl 0.00 0.00 0.00; W -0.66 0.37 2.14; W -0.66 0.37 -2.14; W 1.75 -1.02 1.30; W 1.75 -1.02 -1.30; W 1.72 1.73 0.00; W -0.65 -2.36 0.00; W -2.82 1.62 0.00; W -0.61 2.96 -1.26; W -0.61 2.96 1.26; W -2.88 -0.96 -1.26; W -2.88 -0.96 1.26; W 1.65 1.64 2.95; W 1.65 1.64 -2.95; W -0.60 -2.26 2.95; W -0.60 -2.26 -2.95; W 1.63 -0.95 3.90; W 1.63 -0.95 -3.90; W 3.89 0.34 2.03; W 3.89 0.34 -2.03; W 1.65 -3.55 2.03; W 1.65 -3.55 -2.03; W -2.86 1.64 -2.96; W -2.86 1.64 2.96; W -0.60 0.34 4.82; W -0.60 0.34 -4.82; W -0.60 2.92 3.90; W -0.60 2.92 -3.90; W -2.84 -0.95 -3.90; W -2.84 -0.95 3.90; W -2.84 -3.55 -2.03; W -2.84 -3.54 2.03; W 3.88 2.93 1.25; W 3.88 2.93 -1.25; W -5.04 -2.27 0.00; W 1.64 1.64 5.69; W 1.64 1.64 -5.69; W -0.60 -2.25 5.69; W -0.60 -2.25 -5.69; W 3.88 0.34 4.78; W 3.88 0.34 -4.78; W 1.64 -3.54 4.78; W 1.64 -3.54 -4.78; W 3.88 2.93 3.89; W 3.88 2.93 -3.89; W -5.07 -2.25 -2.95; W -5.07 -2.25 2.95; W -2.85 1.64 -5.70; W -2.85 1.64 5.70; W -2.84 -3.54 4.78; W -2.84 -3.54 -4.78; W 1.64 -0.95 6.62; W 1.64 -0.95 -6.62; W -0.60 2.93 6.61; W -0.60 2.93 -6.61; W -2.84 -0.95 6.61; W -2.84 -0.95 -6.61; W -0.60 0.34 7.52; W -0.60 0.34 -7.52; W -5.08 -2.25 -5.69; W -5.08 -2.25 5.69; W 3.88 2.93 6.61; W 3.88 2.93 -6.61; W 3.88 0.34 7.52; W 3.88 0.34 -7.52; W 1.64 -3.54 7.52; W 1.64 -3.54 -7.52; W 1.64 1.64 8.44; W 1.64 1.63 -8.44; W -0.60 -2.25 8.44; W -0.60 -2.25 -8.44; W -2.84 -3.54 7.52; W -2.84 -3.54 -7.52; W -2.84 1.63 8.44; W -2.84 1.63 -8.44; W 1.64 -0.95 9.35; W 1.64 -0.95 -9.35; W -0.60 2.93 9.35; W -0.60 2.93 -9.35; W -2.84 -0.95 9.35; W -2.84 -0.95 -9.35; W -5.08 -2.25 8.44; W -5.08 -2.25 -8.44; W -0.60 0.34 10.23; W -0.60 0.34 -10.23; W 3.88 2.93 9.35; W 3.88 2.93 -9.35; W 3.88 0.34 10.23; W 3.88 0.34 -10.23; W 1.64 -3.54 10.23; W 1.64 -3.54 -10.23; W -2.84 -3.54 10.23; W -2.84 -3.54 -10.23; W 1.64 1.64 11.19; W 1.64 1.64 -11.19; W -0.60 -2.25 11.19; W -0.60 -2.25 -11.19; W -2.84 1.64 11.19; W -2.84 1.64 -11.19; W 1.64 -0.95 12.08; W 1.64 -0.95 -12.08; W -0.60 2.93 12.08; W -0.60 2.93 -12.08; W -2.84 -0.95 12.08; W -2.84 -0.95 -12.08; W -5.08 -2.24 11.19; W -5.08 -2.24 -11.19; W -0.60 0.34 12.84; W -0.60 0.34 -12.84; W 3.88 2.93 12.08; W 3.88 2.93 -12.08; W 3.88 0.34 12.84; W 3.88 0.34 -12.84; W 1.64 -3.54 12.84; W 1.64 -3.54 -12.84; W -2.84 -3.54 12.84; W -2.84 -3.54 -12.84; W 1.64 1.64 14.08; W -0.60 -2.24 14.08; W -2.84 1.64 14.08; W -5.08 -2.24 14.08"}, "run_times": ["relaxations with the learned potential PET-MAD, which propose the guest's sites, 3 runs (120 to 128 atoms): 73 to 201 s each on 16 vCPUs (AMD EPYC, Intel Xeon).", "r²SCAN relaxation, 17 runs (120 to 129 atoms): 110 to 1,651 s each on 8 vCPUs (AMD EPYC, Intel Xeon).", "r²SCAN single point, with a search for lower electronic states, in the DFT code, 9 runs (120 to 128 atoms): 365 to 1,234 s each on 16 vCPUs (AMD EPYC, AMD EPYC 9755, Intel Xeon).", "PBEsol stresses of the perfect crystal, for its lattice, in the DFT code (1 atoms): 4 s on 16 vCPUs (AMD EPYC).", "PBEsol single point, with a search for lower electronic states, in the DFT code, 2 runs (128 atoms): 164 to 244 s each on 16 vCPUs (Intel Xeon).", "RPBE stresses of the perfect crystal, for its lattice, in the DFT code (1 atoms): 5 s on 16 vCPUs (AMD EPYC).", "RPBE single point, with a search for lower electronic states, in the DFT code, 2 runs (128 atoms): 200 to 275 s each on 16 vCPUs (Intel Xeon).", "PBEsol single point, with a search for lower electronic states, in the DFT code, 4 runs (120 to 121 atoms): 21 to 48 s each on one H100.", "RPBE single point, with a search for lower electronic states, in the DFT code, 4 runs (120 to 121 atoms): 22 to 44 s each on one H100.", "r²SCAN single point, with a search for lower electronic states, in the DFT code, 3 runs (120 to 121 atoms): 52 to 84 s each on one H100."]}